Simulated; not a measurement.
{"title": "Diffusion of He through IrAl, as an interstitial", "series": ["He in intermetallic compounds, between the sites", "Light impurities in IrAl, between the sites"], "method": "Plane-wave PAW DFT in VASP 6.6.1, in a neutral periodic cell of the ideal crystal, of fixed size, with no spin–orbit coupling. The supercells have no spin, though PBEsol tested the guest's main structures for a moment. The learned potentials PET-MAD-S 1.6 and PET-OMAD-S 1.0 proposed structures and shaped the optimiser's steps, and give none of the values. r²SCAN relaxed them with quicker settings: a coarse 2×2×2 k-mesh, a smearing of 0.2 eV, a cutoff of 400 eV, and softer PAW datasets, some with fewer semicore shells. Those also gave the guest's force constants, by central differences with the host held still. Its final energies are single points at 500 eV, with the recommended or harder datasets, on a 5×5×5 mesh in the coarse mesh's density (Harris's energy), extrapolated from a smearing of 0.1 eV to none. For those each structure was given any symmetry that it had within 0.1 Å, and stretched to those datasets' lattice, which was relaxed at 800 eV. r²SCAN+rVV10, PBEsol and RPBE gave single points at those structures on the coarse mesh, stretched to each one's own lattice (for r²SCAN+rVV10 only to first order, by the pressure), and take r²SCAN's correction for the mesh and its force constants. Each relaxed its own gases and elements.", "search": "Between them the potentials found 9 forms and tried 79 paths. r²SCAN's runs on those that could matter numbered 9 for single points, 2 for relaxations and 3 for searches for saddles. Each new saddle that converged was followed down to its ends. Twenty random cases were searched again, harder and from another seed but with the same potentials. They gave no path that was over 0.02 eV (1%) lower. The guest may push out a host atom that stays near, but the crystal has no other defect. In a real film, grain boundaries are often much faster than the lattice.", "definitions": "A migration barrier is the highest saddle of the lowest path found on which the guest can travel without end in those directions, over its lowest form. Directions are on the conventional cell's three axes. The diffusivity is a lone interstitial's, from harmonic transition-state theory for each hop found, summed over the crystal's network of them. It counts only the guest's own vibrations, and leaves out the host's, tunnelling, recrossing, expansion, melting and changes of phase. The theory fails where a barrier is under a few kT, and an error of 0.1 eV is 0.75 decades at 400 °C. The activation energy and D₀ are those of the tangent to ln D against 1/kT. The permeability is the interstitials' steady flux times a film's thickness, with 1 bar of each named gas on one side and no guest on the other. It assumes a dilute solution, surfaces in equilibrium with the gases, and that no compound of the guest forms, so under a reactive gas it's only a coefficient, to be scaled down to the guest's real activity. A relaxation volume is the defect's swelling of the crystal at a fixed shape: the rise in the cell's pressure times its volume, over the bulk modulus for an even scaling of the perfect crystal. A free crystal's can differ much where the crystal is anisotropic or its atoms shift under pressure, and a small one even in sign. The strain energy is roughly what the even swelling would release, and hasn't been taken off.", "known_errors": "We found no sound measurement for this sort of guest and host, so these values are unchecked. In tests, a still finer mesh moved barriers by up to 0.04 eV (3%) in eight cases, harder datasets at 600 eV by up to 0.01 eV (1%) in six, and a self-consistent density by as much in five. The fine mesh's own correction can be 0.2 eV (about 10%), so the path that the coarse one chose may not be quite the lowest. The cell's size wasn't tested. Relaxation volumes come from the coarse mesh, and were up to 12% off for five interstitials, and probably about 20% for copper's vacancy, though one doubtful test gave 50%. A hop that seemed to lie well under the highest had only one single point, which can miss its top.", "doubts": ["Some of these results are doubtful; see the notes after them."], "host": {"name": "IrAl", "structure": "CsCl type", "space_group": "Pm-3m (221)", "r²SCAN lattice constants, Å": [2.994, 2.994, 2.994], "r²SCAN bulk modulus, under a uniform stretch with no relaxation, GPa": 253, "supercell": "108 sites, about 13 Å or more from their images", "formation energy, eV per atom": {"r²SCAN": -1.07, "r²SCAN+rVV10": -1.06, "PBEsol": -0.94, "RPBE": -0.94}, "r²SCAN mean Bader charges, e": {"Ir": -2.25, "Al": 2.25}}, "traps": "In r²SCAN, the Al vacancy binds this guest by 4.27 eV. In r²SCAN, the Ir vacancy binds this guest by 4.30 eV. With vacancies in equilibrium, r²SCAN has at most about 10^-27 of the guests as interstitials at 400 °C. So a measured diffusivity would be that much lower, unless the guest moves faster with vacancies, which wasn't calculated. Such traps lower the effective diffusivity, but not the steady permeation by interstitials.", "values": {"migration barrier in all three dimensions, eV": {"static": {"r²SCAN": 0.94, "r²SCAN+rVV10": 0.94, "PBEsol": 0.88, "RPBE": 0.86}, "with zero-point energies": {"r²SCAN": 0.88, "r²SCAN+rVV10": 0.88, "PBEsol": 0.81, "RPBE": 0.8}}, "agreement": "r²SCAN, r²SCAN+rVV10, PBEsol and RPBE put the lowest static barrier from 0.86 to 0.94 eV, a spread of 9% of r²SCAN's value.", "diffusivity": {"log₁₀ D, with D in m²/s": {"100 °C": {"r²SCAN": -18.4, "r²SCAN+rVV10": -18.4, "PBEsol": -17.5, "RPBE": -17.3}, "400 °C": {"r²SCAN": -12.9, "r²SCAN+rVV10": -12.9, "PBEsol": -12.4, "RPBE": -12.3}, "800 °C": {"r²SCAN": -10.3, "r²SCAN+rVV10": -10.3, "PBEsol": -10.0, "RPBE": -10.0}}, "activation energy at 400 °C, eV": {"r²SCAN": 0.91, "r²SCAN+rVV10": 0.91, "PBEsol": 0.85, "RPBE": 0.84}, "log₁₀ D₀ at 400 °C, with D₀ in m²/s": {"r²SCAN": -6.0, "r²SCAN+rVV10": -6.0, "PBEsol": -6.0, "RPBE": -6.0}}, "log₁₀ of the permeability, in atoms m⁻¹ s⁻¹": {"under He": {"100 °C": {"r²SCAN": -76.2, "r²SCAN+rVV10": -76.4, "PBEsol": -72.0, "RPBE": -72.8}, "400 °C": {"r²SCAN": -34.7, "r²SCAN+rVV10": -34.8, "PBEsol": -32.4, "RPBE": -32.8}, "800 °C": {"r²SCAN": -15.4, "r²SCAN+rVV10": -15.5, "PBEsol": -14.0, "RPBE": -14.3}}}}, "the lowest form, in r²SCAN": {"form": "The guest lies 0.92 Å from the nearest site, which is one of Al.", "guest's nearest atoms' distances, Å": {"Al": [1.47]}, "guest's Bader charge, e": -0.16, "guest's Bader volume, Å³": 3.6, "quanta of the guest's vibrations, meV": [60, 60, 159], "relaxation volume, Å³": 9.5, "strain energy of the fixed cell, eV": 0.05, "atoms around the guest (x y z from it, Å)": "Al -0.85 -0.85 -0.85; Ir 1.13 1.13 1.13; Ir 0.99 -2.05 0.99; Ir -2.05 0.99 0.99; Ir 0.99 0.99 -2.05; Al -0.51 -0.51 2.46; Al 2.46 -0.51 -0.51; Al -0.51 2.46 -0.51; Ir -2.03 -2.03 0.96; Ir 0.96 -2.03 -2.03; Ir -2.03 0.96 -2.03"}, "the highest saddle for travel in all three dimensions, in r²SCAN": {"on a hop in which": "the guest moves 1.93 Å", "form": "The guest lies 1.56 Å from the nearest site, which is one of Al.", "guest's nearest atoms' distances, Å": {"Al": [1.79, 1.79], "Ir": [2.0, 2.19]}, "guest's Bader charge, e": -0.2, "guest's Bader volume, Å³": 3.6, "quanta of the guest's vibrations across the path, meV": [72, 76], "relaxation volume, Å³": 9.3, "strain energy of the fixed cell, eV": 0.05, "atoms around the guest (x y z from it, Å)": "Al -0.48 -0.24 1.71; Al -0.48 -0.24 -1.71; Ir 1.30 1.52 0.00; Ir 1.22 -1.83 0.00; Ir -1.94 1.35 0.00; Ir -1.88 -1.69 0.00; Al 2.60 -0.19 -1.47; Al 2.60 -0.19 1.47; Al -0.38 2.80 -1.48; Al -0.38 2.80 1.48; Ir 1.10 1.30 2.98; Ir 1.10 1.30 -2.98"}, "path": {"about": "These hops can be repeated without end, with any steps between forms that differ by under 0.35 Å, which are taken to have no barrier and aren't listed. Energies here are r²SCAN's with the quicker settings, which can be 0.1 eV or more off, over form A, which is the lowest. A form with no energy wasn't fully relaxed in DFT, and its shape may be a learned potential's.", "forms": {"A": {"energy, eV": 0.0, "form": "The guest lies 0.92 Å from the nearest site, which is one of Al.", "guest's nearest atoms' distances, Å": {"Al": [1.47]}}, "B": {"energy, eV": null, "form": "The guest lies 1.05 Å from the nearest site, which is one of Al.", "guest's nearest atoms' distances, Å": {"Al": [1.54]}}}, "hops": [{"from": "A", "to": "B", "top, eV": null, "note": "No saddle was shown to join these forms. The path is a learned potential's or a straight one, which DFT checked only by single points."}, {"from": "B", "to": "A", "top, eV": null, "note": "No saddle was shown to join these forms. The path is a learned potential's or a straight one, which DFT checked only by single points."}, {"from": "A", "to": "A", "in which": "the guest moves 1.93 Å", "top, eV": 0.94}]}, "notes_on_the_results": {"doubts": ["In r²SCAN, vacancies of all its elements, in the crystal's own proportions, cost only -0.02 eV each. So the real crystal is probably full of them, and the ideal one may describe it poorly."]}, "run_times": ["a perfect crystal, relaxed in r²SCAN in VASP, 4 runs (1 to 2 atoms): 28 to 86 s each on 32 vCPUs (AMD EPYC, Intel Xeon).", "a perfect crystal, relaxed in PBEsol in VASP, 3 runs (1 to 2 atoms): 27 to 42 s each on 32 vCPUs (AMD EPYC).", "a perfect crystal, relaxed in RPBE in VASP, 3 runs (1 to 2 atoms): 27 to 52 s each on 32 vCPUs (AMD EPYC).", "a perfect crystal, relaxed in r²SCAN+rVV10 in VASP, 3 runs (1 to 2 atoms): 52 to 92 s each on 32 vCPUs (AMD EPYC, Intel Xeon).", "a reference gas, relaxed in r²SCAN in VASP, with its vibrations (1 atoms): 48 s on 16 vCPUs (AMD EPYC).", "a reference gas, relaxed in PBEsol in VASP, with its vibrations (1 atoms): 33 s on 16 vCPUs (AMD EPYC).", "a reference gas, relaxed in RPBE in VASP, with its vibrations (1 atoms): 43 s on 16 vCPUs (AMD EPYC).", "a reference gas, relaxed in r²SCAN+rVV10 in VASP, with its vibrations (1 atoms): 65 s on 16 vCPUs (AMD EPYC).", "single points in r²SCAN and r²SCAN+rVV10 in VASP, with Bader charges by critic2, and r²SCAN's levels on the fine mesh, 3 runs (108 to 109 atoms): 1,944 to 3,736 s each on 32 vCPUs (AMD EPYC, Intel Xeon).", "a PBEsol single point in VASP, on the coarse mesh, 3 runs (108 to 109 atoms): 425 to 675 s each on 16 vCPUs (AMD EPYC, Intel Xeon).", "a RPBE single point in VASP, on the coarse mesh, 3 runs (108 to 109 atoms): 495 to 657 s each on 16 vCPUs (AMD EPYC, Intel Xeon).", "a search for forms and paths with the learned potential PET-MAD-S 1.6, which only proposes structures (109 atoms): 689 s on 8 vCPUs (AMD EPYC).", "a search for forms and paths with the learned potential PET-OMAD-S 1.0, which only proposes structures (109 atoms): 552 s on 8 vCPUs (AMD EPYC).", "the choice of the next runs, with any further paths from the learned potential PET-MAD-S 1.6, 6 runs: 2 s each on 4 vCPUs (AMD EPYC, Intel Xeon).", "a r²SCAN single point in VASP, to screen a proposed structure, 9 runs (109 atoms): 362 to 793 s each on 16 vCPUs (AMD EPYC, Intel Xeon).", "a r²SCAN relaxation in VASP, with the guest's force constants, 2 runs (109 atoms): 1,338 to 3,358 s each on 32 vCPUs (AMD EPYC).", "a r²SCAN search for a saddle in VASP, with the guest's force constants and a descent to its ends, 3 runs (109 atoms): 3,695 to 6,189 s each on 32 vCPUs (AMD EPYC, Intel Xeon).", "PBEsol single points in VASP, with and without spin, 2 runs (109 atoms): 1,165 to 1,241 s each on 16 vCPUs (AMD EPYC)."]}